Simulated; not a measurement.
{"series": "Ordered monolayers: R = phenyl; Ge–H* + R–CH=CH₂ → Ge–CH₂CH₂R*", "what_changes": "the face", "about": "These values are gathered from the members' own records, and the series may have further members that aren't given here. A pair of members is compared in the methods that have both. The methods disagree on it if two put it in opposite orders, each by more than any stated margin, and it's otherwise too close to tell if one is within that margin. Signs are counted likewise. A percentage is null where the mean size is within the margin. Agreement between methods doesn't show that they're right.", "quantities": [{"quantity": "the energy of the equation, per molecule, in eV", "methods_and_checks": ["Plane-wave PAW DFT in VASP 6.6.1, at 0 K with no vibrations. rev-vdW-DF2 relaxed the structures, and r²SCAN+rVV10, optB88-vdW and BEEF-vdW are single points on those. Each member's value is that of its density nearest to close packing, of up to three, leaving out any so crowded that a sparser layer is over 0.1 eV lower per molecule and lower even per area, and if possible any with an unbound molecule. Its note gives that density, which also moves its values. These calculations missed our marks against measured monolayers, as their changes of work function are off by 69 to 87%, mostly too negative, and their energies are unchecked. A second, harder search of 55 random layers found a packing over 0.1 eV lower for 3 of them, by up to 0.3 eV (16%). It moved their changes of work function, which depend strongly on the packing, by about 0.14 eV (12%) on average, and by up to 1.6 eV."], "members": [{"member": "Ge(100)-(2×1), with one H on each dimer atom", "note": "At 3.13 molecules per nm².", "rev-vdW-DF2": -1.47, "r²SCAN+rVV10": -1.61, "optB88-vdW": -1.61, "BEEF-vdW": -1.18}, {"member": "Ge(111), with one H on each top Ge atom", "note": "At 3.61 molecules per nm².", "rev-vdW-DF2": -1.54, "r²SCAN+rVV10": -1.65, "optB88-vdW": -1.68, "BEEF-vdW": -1.36}], "agreement": {"margin": 0.1, "all methods": {"on_each_member's_sign": {"agree": 2, "disagree": 0}, "on_each_pair's_order": {"agree": 0, "disagree": 0, "too_close_to_tell": 1}}, "r²SCAN+rVV10 against rev-vdW-DF2": {"on_each_member's_sign": {"agree": 2, "disagree": 0}, "on_each_pair's_order": {"agree": 0, "disagree": 0, "too_close_to_tell": 1}, "mean_difference": -0.125, "mean_absolute_difference_as_percent_of_the_mean_size": 8.3, "mean_absolute_difference_in_changes_between_members_as_percent_of_their_mean_size": null}, "optB88-vdW against rev-vdW-DF2": {"on_each_member's_sign": {"agree": 2, "disagree": 0}, "on_each_pair's_order": {"agree": 0, "disagree": 0, "too_close_to_tell": 1}, "mean_difference": -0.14, "mean_absolute_difference_as_percent_of_the_mean_size": 9.3, "mean_absolute_difference_in_changes_between_members_as_percent_of_their_mean_size": null}, "BEEF-vdW against rev-vdW-DF2": {"on_each_member's_sign": {"agree": 2, "disagree": 0}, "on_each_pair's_order": {"agree": 0, "disagree": 0, "too_close_to_tell": 1}, "mean_difference": 0.235, "mean_absolute_difference_as_percent_of_the_mean_size": 15.6, "mean_absolute_difference_in_changes_between_members_as_percent_of_their_mean_size": null}}}, {"quantity": "the change of work function, in eV", "methods_and_checks": ["Plane-wave PAW DFT in VASP 6.6.1, at 0 K with no vibrations. rev-vdW-DF2 relaxed the structures, and r²SCAN+rVV10, optB88-vdW and BEEF-vdW are single points on those. Each member's value is that of its density nearest to close packing, of up to three, leaving out any so crowded that a sparser layer is over 0.1 eV lower per molecule and lower even per area, and if possible any with an unbound molecule. Its note gives that density, which also moves its values. These calculations missed our marks against measured monolayers, as their changes of work function are off by 69 to 87%, mostly too negative, and their energies are unchecked. A second, harder search of 55 random layers found a packing over 0.1 eV lower for 3 of them, by up to 0.3 eV (16%). It moved their changes of work function, which depend strongly on the packing, by about 0.14 eV (12%) on average, and by up to 1.6 eV."], "members": [{"member": "Ge(100)-(2×1), with one H on each dimer atom", "note": "At 3.13 molecules per nm².", "rev-vdW-DF2": -0.51, "r²SCAN+rVV10": -0.5, "optB88-vdW": -0.52, "BEEF-vdW": -0.52}, {"member": "Ge(111), with one H on each top Ge atom", "note": "At 3.61 molecules per nm².", "rev-vdW-DF2": -0.49, "r²SCAN+rVV10": -0.47, "optB88-vdW": -0.5, "BEEF-vdW": -0.49}], "agreement": {"margin": 0.3, "all methods": {"on_each_member's_sign": {"agree": 2, "disagree": 0}, "on_each_pair's_order": {"agree": 0, "disagree": 0, "too_close_to_tell": 1}}, "r²SCAN+rVV10 against rev-vdW-DF2": {"on_each_member's_sign": {"agree": 2, "disagree": 0}, "on_each_pair's_order": {"agree": 0, "disagree": 0, "too_close_to_tell": 1}, "mean_difference": 0.015, "mean_absolute_difference_as_percent_of_the_mean_size": 3.0, "mean_absolute_difference_in_changes_between_members_as_percent_of_their_mean_size": null}, "optB88-vdW against rev-vdW-DF2": {"on_each_member's_sign": {"agree": 2, "disagree": 0}, "on_each_pair's_order": {"agree": 0, "disagree": 0, "too_close_to_tell": 1}, "mean_difference": -0.01, "mean_absolute_difference_as_percent_of_the_mean_size": 2.0, "mean_absolute_difference_in_changes_between_members_as_percent_of_their_mean_size": null}, "BEEF-vdW against rev-vdW-DF2": {"on_each_member's_sign": {"agree": 2, "disagree": 0}, "on_each_pair's_order": {"agree": 0, "disagree": 0, "too_close_to_tell": 1}, "mean_difference": -0.005, "mean_absolute_difference_as_percent_of_the_mean_size": 1.0, "mean_absolute_difference_in_changes_between_members_as_percent_of_their_mean_size": null}}}]}